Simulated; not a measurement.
{"material": "Pm-3m Fe₄N(100) on C2/c Y₂MoO₆(100)", "family": "metals on semiconductors and insulators", "design": {"substrate": "Y2MoO6", "film": "Fe4N", "fit": 1}, "method": "One abrupt interface between two stoichiometric slabs in vacuum, at 0 K, with the film strained to the substrate. Indices are on the axes of each space group's standard setting. Each crystal was relaxed beforehand in r²SCAN+rVV10 in VASP. The learned potential PET-MAD ranked its faces and endings, and with D3 chose the arrangement, and but for magnetic metals and some other magnets set the film's thinning and inner displacements and each slab's far face, which DFT holds as they are. r²SCAN+rVV10 in our DFT code (PAW, 480 eV, dipole correction) relaxed up to 6 Å on each side of the interface, and the same atoms of each slab alone, for up to three pairs of endings. The values are those of the pair with the highest work of separation less the cost of its two cuts, which is the potential's less what the bare slabs gain in DFT. Band edges are those of the unstrained bulk crystals in HSE06, plus any spin–orbit shift from r²SCAN in VASP, lined up by the atoms' potentials in each slab's middle, and followed to the interface along any field there.", "check_against_measurements": {"summary": "The barriers were compared with published measurements on 249 pairs, whatever face was measured and with a pair's two barriers related by its measured gap, and were 0.45 eV off for electrons and 0.53 for holes (root mean square), with the largest misses on wide gaps. Their differences between two substrates under one metal beat predicting none, though for electrons only narrowly without the gaps of over 5 eV, but those between two metals on one substrate didn't: they were 0.44 eV off against 0.38, though 70% of those measured at 0.2 eV or more had the right sign. The works were compared with those of 62 pairs, mostly from liquid drops on ceramics or glass and then raised by 28% (the median by which the solid metals' calculated surface energies exceed their liquids' measured surface tensions), and were 0.76 J/m² too high on average, most of all on nitrides, SiC and diamond, and their differences were worse than predicting none (1.04 against 0.54 J/m²). The dipole is unchecked. Where two metals' barriers were calculated to differ by 0.65 eV or more, the measured difference was typically a third of that, so a ranking of metals is the calculation's, and may not hold in real contacts. The 25 electron barriers that were calculated at 0.6 eV or less, with 1.5 eV or more for holes, were 0.5 eV too low on average. About a fifth of the library was added after this comparison: most of its magnets, ordered alloys and semimetals, every crystal of over 24 atoms, and those with Pr, Nd or a noble gas. Eleven electron barriers with those metals, seven of them Cr's, were then 0.77 eV off, or 0.43 without Cr on BN, which was 2.2 eV too low. Three more were stopped unfinished.", "properties": {"electron barrier": {"bar": "missed, with an error in a change of substrate of 0.63 eV, against a bar of 0.40 and 1.31 for predicting no change", "least_change_taken_as_resolved": "0.65 eV"}, "hole barrier": {"bar": "missed, with an error in a change of substrate of 0.80 eV, against a bar of 0.40 and 1.71 for predicting no change", "least_change_taken_as_resolved": "0.8 eV"}}, "failed": {"a barrier's change between two metals on one substrate": "an error of 0.44 eV, against a bar of 0.40 and 0.38 for predicting no change", "work of separation": "an error in a change of 1.04 J/m², against a bar of 0.45 and 0.54 for predicting no change"}}, "known_limit": "Against measurements of liquid metals on crystals with a gap, this method's works of separation did worse than predicting no change. They are those of ideal, clean faces, and can be many times the measured ones, above all on diamond, SiC and nitrides.", "warnings": ["r²SCAN often makes a magnetic metal's moments too large, as it may Fe₄N's.", "Only those faces of Y₂MoO₆ that have small cells were tried, so it may have one of lower energy.", "Nothing tests how far the two crystals would react in time, or whether this interface could be grown. Other faces, endings or oxygen contents can give very different values."], "substrate": {"formula": "Y2MoO6", "space_group": "C2/c", "lattice_lengths_A": [16.307, 10.98, 5.335], "face": "(100)", "cells_in_the_ending": 1, "outer_planes_before_relaxing": "O₄, Y₂Mo₂ at 1.1 Å, O₄ at 2.1 Å, O₄ at 2.5 Å", "on_the_relaxed_bare_face": "each element's outermost atom lies at a depth of 0.0 Å for O, 1.1 Å for Mo and 1.3 Å for Y", "hse06_gap_eV": 3.33, "r2scan_rvv10_gap_without_spin_orbit_coupling_eV": 2.3, "spin_orbit_coupling_included": true, "bare_ionisation_energy_eV": 6.96, "bare_electron_affinity_eV": 3.63}, "film": {"formula": "Fe4N", "space_group": "Pm-3m", "lattice_lengths_A": [3.789, 3.789, 3.789], "face": "(100)", "cells_in_the_ending": 1, "outer_planes_before_relaxing": "Fe₂, Fe₂N at 1.9 Å", "on_the_relaxed_bare_face": "each element's outermost atom lies at a depth of 0.0 Å for Fe and 2.0 Å for N", "note": "The lattice lengths are the unstrained crystal's, and the bare levels the strained film's.", "bare_work_function_eV": 4.08}, "fit": "4 cells of Fe₄N(100) on 1 of Y₂MoO₆(100), with [011] along [001], in 58.6 Å² and 188 atoms; the film is strained by +2.5% and −0.4% in the plane and −1.1% along its normal", "values": {"electron_barrier_eV": 0.44, "hole_barrier_eV": 2.9, "work_of_separation_J_per_m2": 2.03, "shortest_distance_across_A": 1.83, "interface_dipole_eV": 0.02}, "standard_errors": {}, "definitions": {"electron_barrier_eV": "The substrate's conduction edge less the Fermi level.", "hole_barrier_eV": "The Fermi level less the substrate's valence edge.", "work_of_separation_J_per_m2": "The energy to part the interface into two relaxed slabs, with the film still strained.", "shortest_distance_across_A": "The shortest distance between an atom of the substrate and one of the film.", "interface_dipole_eV": "How far joining raises the film's levels against the substrate's, from where a common vacuum level puts them."}, "search": ["the learned potential PET-MAD, with D3's dispersion, relaxed 32 placings of 2 pairs of endings, and has a work of separation of 2.98 J/m² for this one", "Y₂MoO₆ ends, before relaxing and in one cell of its face, in O₄, Y₂Mo₂ at 1.1 Å, O₄ at 2.1 Å, O₄ at 2.5 Å", "Fe₄N ends, before relaxing and in one cell of its face, in Fe₂, Fe₂N at 1.9 Å", "the potential has no spin, and was given Cr in place of Fe", "in the search, magnetic Fe₄N kept its bulk's structure throughout"], "other_endings": ["in the same DFT with Fe₄N ending in Fe₂N, Fe₂ at 1.9 Å, which ranks 0.85 J/m² behind: electron barrier 0.40 eV, hole barrier 2.93 eV, dipole +0.25 eV and work of separation 1.04 J/m², with a bare work function of 4.28 eV for Fe₄N and Fe–O nearest across (its joined cell's furthest atom, of Fe, moved 0.44 Å; less sure, for charge in r²SCAN's own bands)"], "bonding": "shortest distance across 1.83 Å (Fe–O, the film's atom first); contacts within 1.17 times their covalent radii and 0.7 Å of both atoms' shortest: Fe–O 11.9 per nm² at 1.83–2.11 Å, Fe–Y 6.8 per nm² at 3.21–3.58 Å", "magnetism": ["bulk Fe₄N is ferromagnetic, with 2.7 to 3.1 µB on Fe and 10.9 µB for each formula unit, which came lowest from 6 collinear starts in VASP's r²SCAN before it was relaxed, by 132 meV for each magnetic atom; longer and non-collinear orders weren't tried, and the real crystal's may differ", "in our DFT code's spheres, which differ from VASP's, its magnetic atoms nearest the interface have 2.6 to 3.1 µB on Fe, against 3.0 to 3.1 µB on Fe at the bare face; inside the slab they have 2.5 to 3.1 µB on Fe", "with spins started as in the bulk, the joined cell has 176.3 µB, and its parts 180.3"], "moments_of_the_structures_atoms_bohr_magnetons": [0.0, 0.0, 0.0, -0.0, -0.0, -0.0, -0.0, -0.0, 0.0, 0.0, 0.0, 0.0, 0.0, 0.0, 0.0, 0.0, 0.0, 0.0, 0.0, -0.0, 0.0, 0.0, 0.0, 0.0, 0.0, 0.0, 0.0, 0.0, -0.0, -0.0, -0.0, -0.0, 0.0, 0.0, 0.0, -0.0, -0.0, -0.0, -0.0, 0.0, -0.0, -0.0, -0.0, -0.0, 0.0, 0.0, 0.0, 0.0, 0.0, 0.0, 0.0, 0.0, -0.0, -0.0, -0.0, -0.0, -0.0, -0.0, -0.0, -0.0, 0.0, 0.0, 0.0, 0.0, -0.0, -0.0, -0.0, -0.0, 0.0, 0.0, -0.0, -0.0, -0.0, -0.0, -0.0, -0.0, -0.0, -0.0, -0.01, -0.02, 0.0, 0.0, -0.0, 0.0, -0.0, 0.0, 0.0, 0.0, -0.0, -0.0, -0.0, -0.0, -0.02, -0.01, 0.01, 0.02, -0.0, 0.0, -0.03, -0.02, -0.48, -0.29, -0.02, -0.01, 0.07, 0.06, 0.09, 0.09, 2.74, 2.74, 0.06, 3.08, 2.48, 2.55, 2.55, 0.08, 3.11, 2.48, 2.54, 2.55, 0.07, 3.11, 2.43, 2.44, 2.5, 0.05, 3.03, 2.62, 2.74, 2.74, 0.06, 3.08, 2.48, 2.55, 2.55, 0.08, 3.11, 2.48, 2.53, 2.54, 0.07, 3.12, 2.45, 2.45, 2.55, 0.06, 2.93, 2.66, 2.74, 2.74, 0.06, 3.08, 2.48, 2.55, 2.55, 0.08, 3.11, 2.48, 2.54, 2.54, 0.07, 3.11, 2.44, 2.55, 2.43, 0.09, 3.14, 2.82, 2.74, 2.74, 0.06, 3.08, 2.48, 2.55, 2.55, 0.08, 3.12, 2.48, 2.54, 2.54, 0.07, 3.11, 2.49, 2.5, 2.47, 0.06, 2.96, 3.02], "structure": {"cell_A": [[5.335, 0.0, 0.0], [0.0, 10.98, 0.0], [0.0, 0.0, 50.4]], "symbols": "O O O O Y Y Mo Mo O O O O O O O O Y Y Y Y O O O O O O O O Mo Mo Y Y O O O O O O O O Y Y Mo Mo O O O O O O O O Y Y Y Y O O O O O O O O Mo Mo Y Y O O O O O O O O Y Y Mo Mo O O O O O O O O Y Y Y Y O O O O O O O O Mo Mo Y Y O O O O Fe Fe N Fe Fe Fe Fe N Fe Fe Fe Fe N Fe Fe Fe Fe N Fe Fe Fe Fe N Fe Fe Fe Fe N Fe Fe Fe Fe N Fe Fe Fe Fe N Fe Fe Fe Fe N Fe Fe Fe Fe N Fe Fe Fe Fe N Fe Fe Fe Fe N Fe Fe Fe Fe N Fe Fe Fe Fe N Fe Fe Fe Fe N Fe Fe Fe Fe N Fe Fe", "substrate_atoms": 108, "positions_from_the_learned_potential_A": [[0.94, 5.98, 6.51], [3.6, 5.01, 6.51], [2.69, 8.1, 6.61], [0.02, 2.88, 6.61], [4.08, 9.48, 7.8], [1.41, 1.5, 7.8], [1.72, 6.98, 7.62], [4.39, 4.0, 7.62], [0.35, 7.93, 8.42], [3.02, 3.05, 8.42], [0.26, 10.81, 8.62], [2.93, 0.17, 8.62], [2.49, 5.89, 8.89], [5.16, 5.09, 8.89], [3.06, 8.44, 9.24], [0.4, 2.54, 9.24], [4.23, 1.21, 10.2], [1.56, 9.77, 10.19], [4.27, 6.88, 10.15], [1.6, 4.1, 10.15], [2.84, 2.59, 11.3], [0.17, 8.39, 11.3], [3.38, 5.15, 11.42], [0.71, 5.83, 11.42], [0.27, 0.19, 11.58], [2.94, 10.79, 11.58], [0.08, 3.07, 11.82], [2.74, 7.91, 11.82], [4.01, 3.94, 12.57], [1.34, 7.04, 12.57], [1.73, 1.27, 12.8], [4.4, 9.71, 12.8], [2.78, 3.24, 13.74], [0.12, 7.74, 13.74], [4.83, 4.93, 13.83], [2.16, 6.05, 13.83], [3.52, 0.56, 14.28], [0.85, 10.42, 14.28], [0.23, 2.25, 14.38], [2.89, 8.73, 14.38], [1.28, 4.22, 15.32], [3.95, 6.76, 15.32], [4.33, 1.55, 15.54], [1.67, 9.43, 15.54], [2.94, 2.42, 16.29], [0.27, 8.56, 16.29], [2.73, 5.29, 16.51], [0.07, 5.69, 16.51], [4.98, 0.34, 16.69], [2.31, 10.64, 16.69], [0.18, 2.9, 16.8], [2.85, 8.08, 16.8], [1.45, 6.67, 17.93], [4.12, 4.31, 17.93], [1.45, 1.48, 17.93], [4.12, 9.5, 17.93], [0.05, 8.08, 19.06], [2.72, 2.9, 19.06], [0.59, 10.64, 19.17], [3.26, 0.34, 19.17], [2.83, 5.69, 19.35], [0.16, 5.29, 19.35], [2.63, 8.56, 19.57], [5.3, 2.42, 19.57], [1.23, 9.43, 20.32], [3.9, 1.55, 20.32], [4.28, 6.76, 20.54], [1.61, 4.22, 20.54], [0.0, 8.73, 21.48], [2.67, 2.25, 21.48], [2.04, 10.42, 21.58], [4.71, 0.56, 21.58], [0.74, 6.05, 22.03], [3.4, 4.93, 22.03], [2.78, 7.74, 22.12], [0.11, 3.24, 22.12], [3.83, 9.71, 23.06], [1.17, 1.27, 23.06], [1.55, 7.04, 23.29], [4.22, 3.94, 23.29], [0.18, 7.91, 24.11], [2.85, 3.06, 24.12], [5.26, 10.79, 24.3], [2.6, 0.19, 24.3], [2.19, 5.84, 24.47], [4.86, 5.14, 24.46], [2.76, 8.39, 24.53], [0.09, 2.59, 24.53], [3.99, 1.23, 25.64], [1.32, 9.75, 25.64], [3.98, 6.96, 25.67], [1.31, 4.02, 25.67], [2.62, 2.71, 26.99], [5.29, 8.27, 26.98], [3.19, 5.31, 27.07], [0.53, 5.66, 27.06], [5.26, 0.05, 27.08], [2.6, 10.93, 27.07], [5.2, 2.88, 27.2], [2.53, 8.09, 27.19], [3.84, 3.93, 28.0], [1.17, 7.05, 28.0], [1.27, 1.34, 28.12], [3.94, 9.64, 28.11], [2.53, 4.01, 29.47], [5.2, 6.96, 29.46], [5.08, 4.08, 29.49], [2.41, 6.9, 29.5], [3.83, 6.86, 43.89], [3.83, 9.6, 43.89], [5.16, 8.23, 43.89], [2.49, 8.23, 42.02], [5.16, 8.23, 42.02], [3.83, 6.86, 40.15], [3.83, 9.6, 40.15], [5.16, 8.23, 40.15], [2.49, 8.23, 38.27], [5.16, 8.23, 38.27], [3.83, 6.86, 36.4], [3.83, 9.6, 36.4], [5.16, 8.23, 36.4], [2.49, 8.23, 34.52], [5.16, 8.23, 34.52], [3.83, 6.86, 32.65], [3.83, 9.6, 32.65], [5.16, 8.23, 32.65], [2.49, 8.23, 30.78], [5.16, 8.23, 30.78], [3.83, 1.37, 43.89], [3.83, 4.11, 43.89], [5.16, 2.74, 43.89], [2.49, 2.74, 42.02], [5.16, 2.74, 42.02], [3.83, 1.37, 40.15], [3.83, 4.11, 40.15], [5.16, 2.74, 40.15], [2.49, 2.74, 38.27], [5.16, 2.74, 38.27], [3.83, 1.37, 36.4], [3.83, 4.11, 36.4], [5.16, 2.74, 36.4], [2.49, 2.74, 34.52], [5.16, 2.74, 34.52], [3.83, 1.37, 32.65], [3.83, 4.11, 32.65], [5.16, 2.74, 32.65], [2.49, 2.74, 30.78], [5.16, 2.74, 30.78], [1.16, 9.6, 43.89], [1.16, 1.37, 43.89], [2.49, 10.97, 43.89], [5.16, 10.97, 42.02], [2.49, 10.97, 42.02], [1.16, 9.6, 40.15], [1.16, 1.37, 40.15], [2.49, 10.97, 40.15], [5.16, 10.97, 38.27], [2.49, 10.97, 38.27], [1.16, 9.6, 36.4], [1.16, 1.37, 36.4], [2.49, 10.97, 36.4], [5.16, 10.97, 34.52], [2.49, 10.97, 34.52], [1.16, 9.6, 32.65], [1.16, 1.37, 32.65], [2.49, 10.97, 32.65], [5.16, 10.97, 30.78], [2.49, 10.97, 30.78], [1.16, 4.11, 43.89], [1.16, 6.86, 43.89], [2.49, 5.48, 43.89], [5.16, 5.48, 42.02], [2.49, 5.48, 42.02], [1.16, 4.11, 40.15], [1.16, 6.86, 40.15], [2.49, 5.48, 40.15], [5.16, 5.48, 38.27], [2.49, 5.48, 38.27], [1.16, 4.11, 36.4], [1.16, 6.86, 36.4], [2.49, 5.48, 36.4], [5.16, 5.48, 34.52], [2.49, 5.48, 34.52], [1.16, 4.11, 32.65], [1.16, 6.86, 32.65], [2.49, 5.48, 32.65], [5.16, 5.48, 30.78], [2.49, 5.48, 30.78]], "relaxed_positions_A": [[0.94, 5.98, 6.51], [3.6, 5.01, 6.51], [2.69, 8.1, 6.61], [0.02, 2.88, 6.61], [4.08, 9.48, 7.8], [1.41, 1.5, 7.8], [1.72, 6.98, 7.62], [4.39, 4.0, 7.62], [0.35, 7.93, 8.42], [3.02, 3.05, 8.42], [0.26, 10.81, 8.62], [2.93, 0.17, 8.62], [2.49, 5.89, 8.89], [5.16, 5.09, 8.89], [3.06, 8.44, 9.24], [0.4, 2.54, 9.24], [4.23, 1.21, 10.2], [1.56, 9.77, 10.19], [4.27, 6.88, 10.15], [1.6, 4.1, 10.15], [2.84, 2.59, 11.3], [0.17, 8.39, 11.3], [3.38, 5.15, 11.42], [0.71, 5.83, 11.42], [0.27, 0.19, 11.58], [2.94, 10.79, 11.58], [0.08, 3.07, 11.82], [2.74, 7.91, 11.82], [4.01, 3.94, 12.57], [1.34, 7.04, 12.57], [1.73, 1.27, 12.8], [4.4, 9.71, 12.8], [2.78, 3.24, 13.74], [0.12, 7.74, 13.74], [4.83, 4.93, 13.83], [2.16, 6.05, 13.83], [3.52, 0.56, 14.28], [0.85, 10.42, 14.28], [0.23, 2.25, 14.38], [2.89, 8.73, 14.38], [1.28, 4.22, 15.32], [3.95, 6.76, 15.32], [4.33, 1.55, 15.54], [1.67, 9.43, 15.54], [2.94, 2.42, 16.29], [0.27, 8.56, 16.29], [2.73, 5.29, 16.51], [0.07, 5.69, 16.51], [4.98, 0.34, 16.69], [2.31, 10.64, 16.69], [0.18, 2.9, 16.8], [2.85, 8.08, 16.8], [1.45, 6.67, 17.93], [4.12, 4.31, 17.93], [1.45, 1.48, 17.93], [4.12, 9.5, 17.93], [0.05, 8.08, 19.06], [2.72, 2.9, 19.06], [0.59, 10.64, 19.17], [3.26, 0.34, 19.17], [2.83, 5.69, 19.35], [0.16, 5.29, 19.35], [2.63, 8.56, 19.57], [5.3, 2.42, 19.57], [1.23, 9.43, 20.32], [3.9, 1.55, 20.32], [4.28, 6.76, 20.54], [1.61, 4.22, 20.54], [0.0, 8.73, 21.48], [2.67, 2.25, 21.48], [2.04, 10.42, 21.58], [4.71, 0.56, 21.58], [0.74, 6.05, 22.03], [3.4, 4.93, 22.03], [2.78, 7.74, 22.12], [0.11, 3.24, 22.12], [3.83, 9.71, 23.06], [1.17, 1.27, 23.06], [1.55, 7.04, 23.29], [4.22, 3.94, 23.29], [0.16, 7.91, 24.02], [2.84, 3.07, 24.07], [5.29, 10.78, 24.28], [2.63, 0.21, 24.27], [2.17, 5.84, 24.46], [4.86, 5.14, 24.46], [2.75, 8.39, 24.53], [0.09, 2.59, 24.53], [4.03, 1.21, 25.68], [1.37, 9.8, 25.66], [3.95, 6.93, 25.67], [1.28, 4.02, 25.7], [2.61, 2.63, 26.85], [5.32, 8.33, 26.72], [3.11, 5.2, 26.99], [0.44, 5.73, 27.06], [5.34, 0.08, 27.13], [2.66, 10.91, 27.11], [5.2, 2.91, 27.25], [2.55, 8.05, 27.26], [3.72, 3.85, 28.03], [1.08, 7.12, 27.96], [1.35, 1.38, 28.17], [4.04, 9.59, 28.12], [2.37, 3.43, 29.38], [5.07, 7.7, 29.15], [4.89, 4.19, 29.54], [2.07, 6.58, 29.49], [3.63, 6.6, 43.98], [3.63, 9.35, 43.98], [4.96, 7.98, 43.98], [2.29, 7.98, 42.11], [4.96, 7.98, 42.11], [3.63, 6.6, 40.24], [3.63, 9.35, 40.24], [4.96, 7.98, 40.24], [2.29, 7.98, 38.36], [4.96, 7.98, 38.36], [3.63, 6.6, 36.49], [3.63, 9.35, 36.49], [4.96, 7.98, 36.49], [2.3, 7.96, 34.64], [4.97, 8.01, 34.63], [3.64, 6.67, 32.73], [3.67, 9.4, 32.87], [5.01, 8.05, 32.77], [2.36, 7.9, 30.96], [4.9, 8.23, 30.89], [3.63, 1.11, 43.98], [3.63, 3.86, 43.98], [4.96, 2.49, 43.98], [2.29, 2.49, 42.11], [4.96, 2.49, 42.11], [3.63, 1.11, 40.24], [3.63, 3.86, 40.24], [4.96, 2.49, 40.24], [2.29, 2.49, 38.36], [4.96, 2.49, 38.36], [3.63, 1.11, 36.49], [3.63, 3.86, 36.49], [4.96, 2.49, 36.49], [2.36, 2.5, 34.64], [5.04, 2.54, 34.62], [3.75, 1.15, 32.78], [3.7, 3.94, 32.77], [5.05, 2.53, 32.75], [2.5, 2.29, 30.97], [4.99, 2.9, 30.92], [0.96, 9.35, 43.98], [0.96, 1.11, 43.98], [2.29, 10.72, 43.98], [4.96, 10.72, 42.11], [2.29, 10.72, 42.11], [0.96, 9.35, 40.24], [0.96, 1.11, 40.24], [2.29, 10.72, 40.24], [4.96, 10.72, 38.36], [2.29, 10.72, 38.36], [0.96, 9.35, 36.49], [0.96, 1.11, 36.49], [2.29, 10.72, 36.49], [5.02, 10.78, 34.65], [2.32, 10.74, 34.63], [1.02, 9.42, 32.79], [1.08, 1.19, 32.74], [2.37, 10.78, 32.76], [5.11, 10.91, 31.04], [2.64, 10.52, 30.86], [0.96, 3.86, 43.98], [0.96, 6.6, 43.98], [2.29, 5.23, 43.98], [4.96, 5.23, 42.11], [2.29, 5.23, 42.11], [0.96, 3.86, 40.24], [0.96, 6.6, 40.24], [2.29, 5.23, 40.24], [4.96, 5.23, 38.36], [2.29, 5.23, 38.36], [0.96, 3.86, 36.49], [0.96, 6.6, 36.49], [2.29, 5.23, 36.49], [5.0, 5.28, 34.62], [2.34, 5.23, 34.6], [1.04, 3.9, 32.79], [0.97, 6.65, 32.78], [2.34, 5.29, 32.7], [4.92, 5.46, 31.04], [2.1, 5.01, 30.74]], "largest_force_eV_per_A": 0.062}, "run_times": ["structure search with the learned potential PET-MAD and D3 (188 atoms): 621 s on 16 vCPUs (AMD EPYC).", "r²SCAN+rVV10 potentials and edges of a bulk crystal in our DFT code (36 atoms): 29 s on 16 vCPUs (Intel Xeon).", "HSE06 band edges of a bulk crystal in our DFT code (36 atoms): 14 s on 60 vCPUs (AMD EPYC).", "r²SCAN+rVV10 relaxation of a slab in our DFT code, 5 runs (188 atoms): 2,400 to 3,956 s each on 60 vCPUs (AMD EPYC, Intel Xeon).", "r²SCAN+rVV10 single point of a slab in our DFT code, 2 runs (188 atoms): 512 to 643 s each on 60 vCPUs (AMD EPYC, Intel Xeon).", "r²SCAN+rVV10 relaxation of a slab in our DFT code, 3 runs (80 to 108 atoms): 83 to 584 s each on 16 vCPUs (AMD EPYC).", "r²SCAN+rVV10 single point of a slab in our DFT code, 3 runs (80 to 108 atoms): 73 to 169 s each on 16 vCPUs (AMD EPYC)."]}